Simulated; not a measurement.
{"formula": "Zr2Ni3In5", "space_group": "Cmc2_1", "property": "plasma frequency and Fermi velocity", "method": {"name": "r²SCAN", "program": "The DFT code and BoltzTraP2 26.3.1", "known_error": "In our tests on 28 metals, its plasma frequencies missed the measured ones by 13% in the median and were mostly too high, most of all in the magnets Fe and FeSn, at 1.7 and 2.6 times the measured."}, "notes": ["BoltzTraP2 interpolated the bands from 744 irreducible k-points. The sums over the Fermi surface are at 300 K, without spin–orbit coupling. The plasma frequency is Drude's, unscreened. All electrons are taken to have one mean free path λ, which isn't calculated. Correlations that make electrons heavier are left out."], "values": {"plasma_frequency_eV": 2.81, "rms_fermi_velocity_1e5_m_per_s": 3.72, "resistivity_times_mean_free_path_1e-16_ohm_m2": 24.4, "lowest_plasma_frequency_eV": 1.2, "highest_plasma_frequency_eV": 4.29, "resistivity_times_mean_free_path_along_best_axis_1e-16_ohm_m2": 11.0, "resistivity_times_mean_free_path_along_worst_axis_1e-16_ohm_m2": 128}, "structure": {"cell": {"a": 4.222, "b": 25.482, "c": 6.832}, "sites": [["Zr", "4a", 0, 0.0249, 0], ["Zr", "4a", 0, 0.3294, 0.0623], ["Ni", "4a", 0, 0.1074, 0.7544], ["Ni", "4a", 0, 0.275, 0.5667], ["Ni", "4a", 0, 0.4553, 0.7672], ["In", "4a", 0, 0.0954, 0.3718], ["In", "4a", 0, 0.2062, 0.8508], ["In", "4a", 0, 0.21, 0.2769], ["In", "4a", 0, 0.378, 0.5165], ["In", "4a", 0, 0.4496, 0.1622]], "relaxed_in": "r²SCAN", "starting_structure": "a guess, made by putting other elements into a known structure and scaling its cell"}, "ground_state": {"method": "r²SCAN", "program": "dft", "energy_above_hull_meV_per_atom": 66, "magnetic_order": "none"}, "notes_on_the_results": {"notes": ["The plasma frequency is 4.29 eV along a, 1.94 along c and 1.20 along b, with a root mean square of 2.81. On their own k-mesh, these sums have 0.40 states per eV and atom at the Fermi level.", "The resistivity times λ is 11.0 × 10⁻¹⁶ Ω m² along a, 41.1 along c and 128 along b, with a harmonic mean of 24.4."]}, "run_times": {"this_property": ["r²SCAN single point with band energies, 7 runs (20 atoms, 120 k-points): from 45 s (bands at 62 k-points) to 5.7 min (bands at 307 k-points) on 16 vCPUs (Intel Xeon), summing to 21 min.", "BoltzTraP2, band interpolation and Boltzmann transport, 4 runs (20 atoms, 10 bands): from 2 s (62 irreducible k-points) to 4 s (744 irreducible k-points) on 4 vCPUs (AMD EPYC), summing to 11 s.", "Together these used 5.5 vCPU-hours."]}}